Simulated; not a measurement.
{"formula": "Bi6MgO8(SO4)2", "space_group": "C2", "property": "effective masses", "method": {"name": "r²SCAN without spin–orbit coupling or phonons, as the bare bands' conductivity masses, averaged over each edge's carriers at 300 K", "program": "The DFT code and BoltzTraP2 26.3.1"}, "notes": ["A carrier's mass is the harmonic mean over directions.", "The distance to the next band is the least at one k-point, among the states within 0.1 eV of the edge.", "Spin–orbit coupling on its heavy atoms can change the masses markedly.", "Coordinates of k are in the reciprocal axes of the conventional cell.", "The remaining notes are on the crystal's structure and ground state.", "With spin–orbit coupling a gap in r²SCAN is usually too narrow, so it needn't be nearer the real one than the gap without."], "caution": "Some of these results are doubtful; see the notes after them.", "values": {"electron_mass_mₑ": 0.65, "electron_masses_by_direction_mₑ": {"at 5° from the normal to the ab plane": 0.46, "along b": 0.49, "at 5° from a": 2.5}, "electron_density_of_states_mass_mₑ": 0.8, "effective_density_of_conduction_states_at_300_K_per_cm3": 1.8e+19, "conduction_bottom_at": "Γ", "distance_to_the_next_conduction_band_eV": 0.55, "hole_mass_mₑ": 6.0, "hole_masses_by_direction_mₑ": {"at 4° from the normal to the ab plane": 2.9, "along b": 9.3, "at 4° from a": 22}, "hole_density_of_states_mass_mₑ": 8.5, "effective_density_of_valence_states_at_300_K_per_cm3": 6.2e+20, "valence_top_at": "near k = (0.98, 0.31, −0.5)", "distance_to_the_next_valence_band_eV": 0.13}, "structure": {"cell": {"a": 15.561, "b": 5.543, "c": 11.347, "beta": 131.86}, "sites": [["Bi", "4c", 0.0221, 0, 0.6946], ["Bi", "4c", 0.1535, 0.5054, 0.6458], ["Bi", "4c", 0.1607, 0.5785, 0.9906], ["Mg", "2a", 0, 0.9903, 0], ["S", "4c", 0.142, 0.4675, 0.2733], ["O", "2b", 0, 0.2777, 0.5], ["O", "2b", 0, 0.756, 0.5], ["O", "4c", 0.0695, 0.4964, 0.3143], ["O", "4c", 0.0929, 0.931, 0.9435], ["O", "4c", 0.1062, 0.244, 0.1775], ["O", "4c", 0.1194, 0.6778, 0.1726], ["O", "4c", 0.1621, 0.7285, 0.8111], ["O", "4c", 0.1729, 0.2338, 0.8141], ["O", "4c", 0.2348, 0.9549, 0.5868]], "relaxed_in": "r²SCAN", "starting_structure": "a guess, made by putting other elements into another crystal's structure, and relaxing or resizing it with learned potentials"}, "ground_state": {"method": "r²SCAN", "program": "dft", "energy_above_hull_meV_per_atom": 0, "magnetic_order": "none"}, "notes_on_the_results": {"notes": ["With spin–orbit coupling the conduction bottom is at a point near k = (0.34, 0, −0.14), so the electrons' masses may differ from these.", "The remaining notes are on the crystal's structure and ground state.", "Without spin–orbit coupling, a wide gap in r²SCAN of an oxide of Bi is typically within about 10% of the measured edge of absorption."], "on_the_method": {"known_error": "We have no test on bands as narrow as its holes', whose masses depend strongly on the functional, and whose real carriers often hop as small polarons."}}, "run_times": {"this_property": ["r²SCAN single point with band energies, 6 runs (25 atoms, 24 k-points): from 30 s (bands at 43 k-points) to 3.0 min (bands at 287 k-points) on 16 vCPUs (AMD EPYC), summing to 12 min.", "r²SCAN single point with band energies (25 atoms, 24 k-points, bands at 1 k-point): 34 s on 4 vCPUs (AMD EPYC).", "BoltzTraP2, band interpolation and Boltzmann transport (25 atoms, 6 bands, 575 irreducible k-points): 20 s on 4 vCPUs (AMD EPYC).", "Together these used 3.2 vCPU-hours."]}}